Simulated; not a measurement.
{"series": "O replaced by 2 F, on bare wurtzite ZnO(10-10)", "what_changes": "the coverage", "about": "These values are gathered from the members' own records, and the series may have further members that aren't given here. A pair of members is compared in the methods that have both. The methods disagree on it if two put it in opposite orders, each by more than any stated margin, and it's otherwise too close to tell if one is within that margin. Signs are counted likewise. A percentage is null where the mean size is within the margin. Agreement between methods doesn't show that they're right.", "quantities": [{"quantity": "the mean energy of O(surface) + 2 HF(g) → 2 F(surface) + H₂O(g), in eV", "methods_and_checks": ["r²SCAN+rVV10, on the lowest structures that a search on learned potentials and DFT's relaxations found. A mean or a change counts from the starting surface. RPBE, rev-vdW-DF2 and HSE06 are single points on the r²SCAN+rVV10 structures and lattice, and of those only rev-vdW-DF2 has dispersion. The cell keeps the untreated lattice, so a modified layer can be strained. Energies have no zero-point, thermal or spin–orbit terms, and none is a barrier. These values haven't been checked against measurements."], "members": [{"member": "0.7 per nm², or 1/8 for each (1×1) cell of the unreconstructed face", "note": "The added atoms lie on the surface, and break none of its back bonds.", "r²SCAN+rVV10": -1.7, "RPBE": -1.36, "rev-vdW-DF2": -1.46, "HSE06": -1.54}, {"member": "1.5 per nm², or 1/4 for each (1×1) cell of the unreconstructed face", "note": "The added atoms lie on the surface, and break none of its back bonds.", "r²SCAN+rVV10": -1.75, "RPBE": -1.42, "rev-vdW-DF2": -1.51, "HSE06": -1.6}, {"member": "3.0 per nm², or 1/2 for each (1×1) cell of the unreconstructed face", "note": "The added atoms lie on the surface, and break none of its back bonds.", "r²SCAN+rVV10": -1.71, "RPBE": -1.38, "rev-vdW-DF2": -1.46, "HSE06": -1.56}, {"member": "4.5 per nm², or 3/4 for each (1×1) cell of the unreconstructed face", "note": "Back bonds broken in the cell, besides those of the atoms that were exchanged: 0. Added atoms that lie beneath a neighbour: 2. Atoms other than H, N, O, S and halogens that lie over 1.2 Å from the starting places that they best match: 1 Zn (up to 1.4 Å). A structure with no broken back bond, and no added atom beneath a neighbour, is within 0.01 eV for each added atom, which is too near to rank.", "r²SCAN+rVV10": -1.61, "RPBE": -1.22, "rev-vdW-DF2": -1.34, "HSE06": -1.44}, {"member": "6.0 per nm², or 1 for each (1×1) cell of the unreconstructed face", "note": "Back bonds broken in the cell, besides those of the atoms that were exchanged: 0. Added atoms that lie beneath a neighbour: 0. Atoms other than H, N, O, S and halogens that lie over 1.2 Å from the starting places that they best match: 4 Zn (up to 4.1 Å; 4 lifted by over 1.5 Å, and at most 2.3). New bonds among the surface's own atoms: 4 Zn–O.", "r²SCAN+rVV10": -1.74, "RPBE": -1.49, "rev-vdW-DF2": -1.5, "HSE06": -1.69}, {"member": "8.9 per nm², or 3/2 for each (1×1) cell of the unreconstructed face", "note": "Back bonds broken in the cell, besides those of the atoms that were exchanged: 0. Added atoms that lie beneath a neighbour: 16. Atoms other than H, N, O, S and halogens that lie over 1.2 Å from the starting places that they best match: 4 Zn (up to 1.6 Å). New bonds among the surface's own atoms: 4 Zn–O.", "r²SCAN+rVV10": -1.59, "RPBE": -1.08, "rev-vdW-DF2": -1.27, "HSE06": -1.38}], "agreement": {"margin": 0.03, "all methods": {"on_each_member's_sign": {"agree": 6, "disagree": 0}, "on_each_pair's_order": {"agree": 11, "disagree": 0, "too_close_to_tell": 4}}, "RPBE against r²SCAN+rVV10": {"on_each_member's_sign": {"agree": 6, "disagree": 0}, "on_each_pair's_order": {"agree": 11, "disagree": 0, "too_close_to_tell": 4}, "mean_difference": 0.358, "mean_absolute_difference_as_percent_of_the_mean_size": 21.3, "mean_absolute_difference_in_changes_between_members_as_percent_of_their_mean_size": 124.2}, "rev-vdW-DF2 against r²SCAN+rVV10": {"on_each_member's_sign": {"agree": 6, "disagree": 0}, "on_each_pair's_order": {"agree": 11, "disagree": 0, "too_close_to_tell": 4}, "mean_difference": 0.26, "mean_absolute_difference_as_percent_of_the_mean_size": 15.4, "mean_absolute_difference_in_changes_between_members_as_percent_of_their_mean_size": 41.7}, "HSE06 against r²SCAN+rVV10": {"on_each_member's_sign": {"agree": 6, "disagree": 0}, "on_each_pair's_order": {"agree": 11, "disagree": 0, "too_close_to_tell": 4}, "mean_difference": 0.148, "mean_absolute_difference_as_percent_of_the_mean_size": 8.8, "mean_absolute_difference_in_changes_between_members_as_percent_of_their_mean_size": 72.5}}}, {"quantity": "the rise of the vacuum level over the slab's inside, in eV", "methods_and_checks": [{"for": ["0.7 per nm², or 1/8 for each (1×1) cell of the unreconstructed face", "1.5 per nm², or 1/4 for each (1×1) cell of the unreconstructed face", "3.0 per nm², or 1/2 for each (1×1) cell of the unreconstructed face"], "about": "r²SCAN+rVV10, on the lowest structures that a search on learned potentials and DFT's relaxations found. A mean or a change counts from the starting surface. RPBE, rev-vdW-DF2 and HSE06 are single points on the r²SCAN+rVV10 structures and lattice, and of those only rev-vdW-DF2 has dispersion. The cell keeps the untreated lattice, so a modified layer can be strained. Energies have no zero-point, thermal or spin–orbit terms, and none is a barrier. These values haven't been checked against measurements."}, {"for": ["4.5 per nm², or 3/4 for each (1×1) cell of the unreconstructed face", "6.0 per nm², or 1 for each (1×1) cell of the unreconstructed face", "8.9 per nm², or 3/2 for each (1×1) cell of the unreconstructed face"], "about": "r²SCAN+rVV10, on the lowest structures that a search on learned potentials and DFT's relaxations found. A mean or a change counts from the starting surface. RPBE, rev-vdW-DF2 and HSE06 are single points on the r²SCAN+rVV10 structures and lattice, and of those only rev-vdW-DF2 has dispersion. The cell keeps the untreated lattice, so a modified layer can be strained. Energies have no zero-point, thermal or spin–orbit terms, and none is a barrier. These values haven't been checked against measurements. A rebuilt layer's shift of levels depends on the structure that its search ended in, which all the methods share. In 76 such layers a second search moved it by a mean 22% (0.24 eV) in r²SCAN+rVV10, and by up to 2 eV, with a change of sign. It moved 78 plain overlayers' shifts by a mean 4%, and seven of those by 0.05 to 0.5 eV."}], "members": [{"member": "0.7 per nm², or 1/8 for each (1×1) cell of the unreconstructed face", "r²SCAN+rVV10": 0.23, "RPBE": 0.23, "rev-vdW-DF2": 0.22, "HSE06": 0.24}, {"member": "1.5 per nm², or 1/4 for each (1×1) cell of the unreconstructed face", "r²SCAN+rVV10": 0.42, "RPBE": 0.43, "rev-vdW-DF2": 0.42, "HSE06": 0.46}, {"member": "3.0 per nm², or 1/2 for each (1×1) cell of the unreconstructed face", "r²SCAN+rVV10": 0.88, "RPBE": 0.89, "rev-vdW-DF2": 0.87, "HSE06": 0.94}, {"member": "4.5 per nm², or 3/4 for each (1×1) cell of the unreconstructed face", "r²SCAN+rVV10": 1.26, "RPBE": 1.25, "rev-vdW-DF2": 1.22, "HSE06": 1.37}, {"member": "6.0 per nm², or 1 for each (1×1) cell of the unreconstructed face", "r²SCAN+rVV10": 1.32, "RPBE": 1.31, "rev-vdW-DF2": 1.25, "HSE06": 1.48}, {"member": "8.9 per nm², or 3/2 for each (1×1) cell of the unreconstructed face", "r²SCAN+rVV10": 1.77, "RPBE": 1.72, "rev-vdW-DF2": 1.67, "HSE06": 1.92}], "agreement": {"margin": 0.03, "all methods": {"on_each_member's_sign": {"agree": 6, "disagree": 0}, "on_each_pair's_order": {"agree": 14, "disagree": 0, "too_close_to_tell": 1}}, "RPBE against r²SCAN+rVV10": {"on_each_member's_sign": {"agree": 6, "disagree": 0}, "on_each_pair's_order": {"agree": 15, "disagree": 0}, "mean_difference": -0.00833, "mean_absolute_difference_as_percent_of_the_mean_size": 1.5, "mean_absolute_difference_in_changes_between_members_as_percent_of_their_mean_size": 3.4}, "rev-vdW-DF2 against r²SCAN+rVV10": {"on_each_member's_sign": {"agree": 6, "disagree": 0}, "on_each_pair's_order": {"agree": 14, "disagree": 0, "too_close_to_tell": 1}, "mean_difference": -0.0383, "mean_absolute_difference_as_percent_of_the_mean_size": 3.9, "mean_absolute_difference_in_changes_between_members_as_percent_of_their_mean_size": 6.6}, "HSE06 against r²SCAN+rVV10": {"on_each_member's_sign": {"agree": 6, "disagree": 0}, "on_each_pair's_order": {"agree": 15, "disagree": 0}, "mean_difference": 0.0883, "mean_absolute_difference_as_percent_of_the_mean_size": 9.0, "mean_absolute_difference_in_changes_between_members_as_percent_of_their_mean_size": 10.5}}}, {"quantity": "the energy to take off ZnF₂(g), in eV", "methods_and_checks": ["r²SCAN+rVV10. Each value is one local removal from the lowest structure that a search found, with ligands from within 5 Å. What stays behind was only relaxed, so a value is an upper bound, and can jump by several eV between members with the atom that was within reach and how well its hole heals. All the methods share those structures, so their agreement doesn't make such a jump a trend in etching. None has been checked against a measurement. RPBE, rev-vdW-DF2 and HSE06 are single points on the r²SCAN+rVV10 structures and lattice, and of those only rev-vdW-DF2 has dispersion. The cell keeps the untreated lattice, so a modified layer can be strained. Energies have no zero-point, thermal or spin–orbit terms, and none is a barrier."], "members": [{"member": "0.7 per nm², or 1/8 for each (1×1) cell of the unreconstructed face", "note": "Bonds cut: 2 Zn–O and 3 Zn–F. It had 2 of its 2 ligands already.", "r²SCAN+rVV10": 4.42, "RPBE": 2.47, "rev-vdW-DF2": 3.58, "HSE06": 3.68}, {"member": "1.5 per nm², or 1/4 for each (1×1) cell of the unreconstructed face", "note": "Bonds cut: 2 Zn–O and 4 Zn–F. It had 2 of its 2 ligands, but by the net change it left 1 of those behind, and took 1 from other atoms.", "r²SCAN+rVV10": 3.64, "RPBE": 2.14, "rev-vdW-DF2": 2.99, "HSE06": 2.99}, {"member": "3.0 per nm², or 1/2 for each (1×1) cell of the unreconstructed face", "note": "Bonds cut: 3 Zn–F and 2 Zn–O. It had 2 of its 2 ligands already.", "r²SCAN+rVV10": 4.3, "RPBE": 2.51, "rev-vdW-DF2": 3.53, "HSE06": 3.55}, {"member": "4.5 per nm², or 3/4 for each (1×1) cell of the unreconstructed face", "note": "Bonds cut: 2 Zn–O and 4 Zn–F. It had 2 of its 2 ligands already.", "r²SCAN+rVV10": 3.78, "RPBE": 2.05, "rev-vdW-DF2": 3.07, "HSE06": 2.96}, {"member": "6.0 per nm², or 1 for each (1×1) cell of the unreconstructed face", "note": "Bonds cut: 1 Zn–O and 3 Zn–F. It had 2 of its 2 ligands already.", "r²SCAN+rVV10": 3.92, "RPBE": 2.83, "rev-vdW-DF2": 3.38, "HSE06": 3.68}, {"member": "8.9 per nm², or 3/2 for each (1×1) cell of the unreconstructed face", "note": "Bonds cut: 5 Zn–F and 1 Zn–O. It had 2 of its 2 ligands already.", "r²SCAN+rVV10": 3.76, "RPBE": 2.16, "rev-vdW-DF2": 3.07, "HSE06": 3.04}], "agreement": {"margin": 0.03, "all methods": {"on_each_member's_sign": {"agree": 6, "disagree": 0}, "on_each_pair's_order": {"agree": 9, "disagree": 4, "too_close_to_tell": 2}}, "RPBE against r²SCAN+rVV10": {"on_each_member's_sign": {"agree": 6, "disagree": 0}, "on_each_pair's_order": {"agree": 9, "disagree": 4, "too_close_to_tell": 2}, "mean_difference": -1.61, "mean_absolute_difference_as_percent_of_the_mean_size": 40.6, "mean_absolute_difference_in_changes_between_members_as_percent_of_their_mean_size": 93.6}, "rev-vdW-DF2 against r²SCAN+rVV10": {"on_each_member's_sign": {"agree": 6, "disagree": 0}, "on_each_pair's_order": {"agree": 14, "disagree": 0, "too_close_to_tell": 1}, "mean_difference": -0.7, "mean_absolute_difference_as_percent_of_the_mean_size": 17.6, "mean_absolute_difference_in_changes_between_members_as_percent_of_their_mean_size": 33.2}, "HSE06 against r²SCAN+rVV10": {"on_each_member's_sign": {"agree": 6, "disagree": 0}, "on_each_pair's_order": {"agree": 11, "disagree": 1, "too_close_to_tell": 3}, "mean_difference": -0.653, "mean_absolute_difference_as_percent_of_the_mean_size": 16.5, "mean_absolute_difference_in_changes_between_members_as_percent_of_their_mean_size": 56.9}}}]}